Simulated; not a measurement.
{"formula": "BaAl4As2O12", "space_group": "I4/m", "property": "infrared spectrum", "method": {"name": "r²SCAN, from the harmonic vibrations at Γ and the Born charges", "program": "dft", "known_error": "In our tests of r²SCAN on 200 measured infrared and Raman lines of 41 crystals, half of the frequencies were within 1.6% and nine in ten within 7%, soft ones worst, but no intensity was compared with a measurement."}, "notes": ["By symmetry, the optical modes are 16Ag + 15Bg + 13Eg, seen in Raman spectra alone; 12Au + 15Eu, seen in infrared spectra alone; and 12Bu, seen in neither.", "Only a few kinds of bond are examined in naming a mode's motion, so it may also stretch others.", "The lines are at their harmonic, transverse frequencies. Stability away from Γ wasn't calculated. Intensities are areas, averaged over directions and for a mole of the formula as it's written. A relative one has the largest as 100, and is null where symmetry forbids the line. Brackets give the direction of the field that is absorbed. Only the main shares of the kinetic energy are given.", "The remaining notes are on the crystal's structure and ground state.", "The gap in r²SCAN is typically 20 to 30% too narrow, by our tests."], "structure": {"cell": {"a": 9.646, "c": 8.463}, "sites": [["Ba", "4e", 0, 0, 0.2157], ["Al", "16i", 0.1499, 0.337, 0.1653], ["As", "8h", 0.1672, 0.6505, 0], ["O", "8h", 0.1565, 0.1989, 0], ["O", "8h", 0.1613, 0.4641, 0], ["O", "16i", 0.0429, 0.6681, 0.1625], ["O", "16i", 0.153, 0.2049, 0.3387]], "relaxed_in": "r²SCAN", "starting_structure": "a guess, made by putting other elements into another crystal's structure, and relaxing or resizing it with learned potentials"}, "values": {"infrared_active_lines": 27, "strongest_line_cm-1": 525, "its_intensity_km_per_mol": 4255, "total_intensity_km_per_mol": 14504, "highest_polar_longitudinal_frequency_cm-1": 869, "lines": [{"frequency_cm-1": 70, "symmetry": "Au (∥ c)", "relative_intensity": 0, "raman_active": false, "kinetic_energy": "Ba 76%"}, {"frequency_cm-1": 95, "symmetry": "Eg", "relative_intensity": null, "raman_active": true, "kinetic_energy": "Ba 99%"}, {"frequency_cm-1": 105, "symmetry": "Ag", "relative_intensity": null, "raman_active": true, "kinetic_energy": "Ba 98%"}, {"frequency_cm-1": 113, "symmetry": "Eu (⊥ c)", "relative_intensity": 7, "raman_active": false, "kinetic_energy": "Ba 74%"}, {"frequency_cm-1": 171, "symmetry": "Bg", "relative_intensity": null, "raman_active": true, "kinetic_energy": "O 73%, As 27%"}, {"frequency_cm-1": 197, "symmetry": "Ag", "relative_intensity": null, "raman_active": true, "kinetic_energy": "As 65%, O 27%"}, {"frequency_cm-1": 199, "symmetry": "Bu", "relative_intensity": null, "raman_active": false, "kinetic_energy": "As 48%, O 30%, Al 22%"}, {"frequency_cm-1": 211, "symmetry": "Bg", "relative_intensity": null, "raman_active": true, "kinetic_energy": "O 45%, As 40%, Al 16%"}, {"frequency_cm-1": 218, "symmetry": "Eu (⊥ c)", "relative_intensity": 0, "raman_active": false, "kinetic_energy": "As 68%, O 24%"}, {"frequency_cm-1": 223, "symmetry": "Ag", "relative_intensity": null, "raman_active": true, "kinetic_energy": "As 65%, O 20%"}, {"frequency_cm-1": 232, "symmetry": "Bg", "relative_intensity": null, "raman_active": true, "kinetic_energy": "As 57%, O 32%"}, {"frequency_cm-1": 237, "symmetry": "Eg", "relative_intensity": null, "raman_active": true, "kinetic_energy": "As 55%, Al 23%, O 22%"}, {"frequency_cm-1": 239, "symmetry": "Au (∥ c)", "relative_intensity": 0, "raman_active": false, "kinetic_energy": "O 72%, Al 27%"}, {"frequency_cm-1": 252, "symmetry": "Bu", "relative_intensity": null, "raman_active": false, "kinetic_energy": "O 51%, Al 46%"}, {"frequency_cm-1": 262, "symmetry": "Ag", "relative_intensity": null, "raman_active": true, "kinetic_energy": "O 63%, Al 34%"}, {"frequency_cm-1": 263, "symmetry": "Bu", "relative_intensity": null, "raman_active": false, "kinetic_energy": "Al 55%, O 44%"}, {"frequency_cm-1": 276, "symmetry": "Eg", "relative_intensity": null, "raman_active": true, "kinetic_energy": "Al 51%, O 48%"}, {"frequency_cm-1": 290, "symmetry": "Eu (⊥ c)", "relative_intensity": 0, "raman_active": false, "kinetic_energy": "O 84%"}, {"frequency_cm-1": 295, "symmetry": "Au (∥ c)", "relative_intensity": 0, "raman_active": false, "kinetic_energy": "Al 61%, O 39%"}, {"frequency_cm-1": 326, "symmetry": "Ag", "relative_intensity": null, "raman_active": true, "kinetic_energy": "O 70%, Al 21%"}, {"frequency_cm-1": 332, "symmetry": "Eu (⊥ c)", "relative_intensity": 1, "raman_active": false, "kinetic_energy": "O 62%, Al 27%"}, {"frequency_cm-1": 346, "symmetry": "Eg", "relative_intensity": null, "raman_active": true, "kinetic_energy": "O 66%, Al 32%"}, {"frequency_cm-1": 353, "symmetry": "Au (∥ c)", "relative_intensity": 2, "raman_active": false, "kinetic_energy": "O 83%"}, {"frequency_cm-1": 364, "symmetry": "Eu (⊥ c)", "relative_intensity": 22, "raman_active": false, "kinetic_energy": "O 53%, As 39%"}, {"frequency_cm-1": 365, "symmetry": "Bg", "relative_intensity": null, "raman_active": true, "kinetic_energy": "O 49%, Al 38%"}, {"frequency_cm-1": 379, "symmetry": "Bu", "relative_intensity": null, "raman_active": false, "kinetic_energy": "O 64%, Al 25%"}, {"frequency_cm-1": 381, "symmetry": "Eg", "relative_intensity": null, "raman_active": true, "kinetic_energy": "O 48%, Al 42%"}, {"frequency_cm-1": 400, "symmetry": "Eu (⊥ c)", "relative_intensity": 12, "raman_active": false, "kinetic_energy": "Al 62%, O 28%"}, {"frequency_cm-1": 402, "symmetry": "Bg", "relative_intensity": null, "raman_active": true, "kinetic_energy": "O 68%, Al 23%"}, {"frequency_cm-1": 408, "symmetry": "Bu", "relative_intensity": null, "raman_active": false, "kinetic_energy": "O 77%, Al 23%"}, {"frequency_cm-1": 412, "symmetry": "Ag", "relative_intensity": null, "raman_active": true, "kinetic_energy": "O 78%, Al 21%"}, {"frequency_cm-1": 419, "symmetry": "Eg", "relative_intensity": null, "raman_active": true, "kinetic_energy": "Al 66%, O 33%"}, {"frequency_cm-1": 421, "symmetry": "Au (∥ c)", "relative_intensity": 26, "raman_active": false, "kinetic_energy": "O 74%, Al 24%", "motion": "stretches Al–O"}, {"frequency_cm-1": 427, "symmetry": "Bu", "relative_intensity": null, "raman_active": false, "kinetic_energy": "O 84%, Al 16%", "motion": "stretches Al–O"}, {"frequency_cm-1": 442, "symmetry": "Eu (⊥ c)", "relative_intensity": 3, "raman_active": false, "kinetic_energy": "O 70%, Al 23%"}, {"frequency_cm-1": 447, "symmetry": "Bg", "relative_intensity": null, "raman_active": true, "kinetic_energy": "Al 42%, O 40%, As 17%"}, {"frequency_cm-1": 453, "symmetry": "Au (∥ c)", "relative_intensity": 4, "raman_active": false, "kinetic_energy": "As 51%, Al 35%"}, {"frequency_cm-1": 457, "symmetry": "Eg", "relative_intensity": null, "raman_active": true, "kinetic_energy": "O 91%", "motion": "stretches Al–O"}, {"frequency_cm-1": 464, "symmetry": "Bg", "relative_intensity": null, "raman_active": true, "kinetic_energy": "Al 54%, O 46%", "motion": "stretches Al–O"}, {"frequency_cm-1": 468, "symmetry": "Au (∥ c)", "relative_intensity": 7, "raman_active": false, "kinetic_energy": "O 47%, Al 44%", "motion": "stretches Al–O"}, {"frequency_cm-1": 470, "symmetry": "Ag", "relative_intensity": null, "raman_active": true, "kinetic_energy": "O 51%, Al 42%", "motion": "stretches Al–O"}, {"frequency_cm-1": 473, "symmetry": "Eu (⊥ c)", "relative_intensity": 25, "raman_active": false, "kinetic_energy": "O 87%"}, {"frequency_cm-1": 481, "symmetry": "Bu", "relative_intensity": null, "raman_active": false, "kinetic_energy": "Al 57%, O 29%", "motion": "stretches Al–O"}, {"frequency_cm-1": 489, "symmetry": "Ag", "relative_intensity": null, "raman_active": true, "kinetic_energy": "O 77%, Al 16%", "motion": "stretches Al–O"}, {"frequency_cm-1": 490, "symmetry": "Eg", "relative_intensity": null, "raman_active": true, "kinetic_energy": "O 64%, Al 26%", "motion": "stretches Al–O"}, {"frequency_cm-1": 504, "symmetry": "Bg", "relative_intensity": null, "raman_active": true, "kinetic_energy": "O 80%"}, {"frequency_cm-1": 511, "symmetry": "Ag", "relative_intensity": null, "raman_active": true, "kinetic_energy": "Al 46%, O 46%"}, {"frequency_cm-1": 517, "symmetry": "Bg", "relative_intensity": null, "raman_active": true, "kinetic_energy": "O 56%, Al 34%", "motion": "stretches Al–O"}, {"frequency_cm-1": 523, "symmetry": "Bu", "relative_intensity": null, "raman_active": false, "kinetic_energy": "O 77%", "motion": "stretches Al–O"}, {"frequency_cm-1": 525, "symmetry": "Eu (⊥ c)", "relative_intensity": 100, "raman_active": false, "kinetic_energy": "O 66%, Al 32%", "motion": "stretches Al–O"}, {"frequency_cm-1": 529, "symmetry": "Au (∥ c)", "relative_intensity": 29, "raman_active": false, "kinetic_energy": "O 73%, Al 26%", "motion": "stretches Al–O"}, {"frequency_cm-1": 534, "symmetry": "Ag", "relative_intensity": null, "raman_active": true, "kinetic_energy": "O 46%, Al 39%"}, {"frequency_cm-1": 540, "symmetry": "Au (∥ c)", "relative_intensity": 53, "raman_active": false, "kinetic_energy": "O 69%, Al 31%", "motion": "stretches Al–O"}, {"frequency_cm-1": 552, "symmetry": "Bg", "relative_intensity": null, "raman_active": true, "kinetic_energy": "O 79%, Al 18%", "motion": "stretches Al–O"}, {"frequency_cm-1": 552, "symmetry": "Eg", "relative_intensity": null, "raman_active": true, "kinetic_energy": "O 85%", "motion": "stretches Al–O"}, {"frequency_cm-1": 557, "symmetry": "Eu (⊥ c)", "relative_intensity": 8, "raman_active": false, "kinetic_energy": "O 73%, Al 25%"}, {"frequency_cm-1": 577, "symmetry": "Ag", "relative_intensity": null, "raman_active": true, "kinetic_energy": "O 85%"}, {"frequency_cm-1": 583, "symmetry": "Bu", "relative_intensity": null, "raman_active": false, "kinetic_energy": "O 85%", "motion": "stretches Al–O"}, {"frequency_cm-1": 588, "symmetry": "Eg", "relative_intensity": null, "raman_active": true, "kinetic_energy": "O 80%, Al 18%", "motion": "stretches Al–O"}, {"frequency_cm-1": 603, "symmetry": "Eg", "relative_intensity": null, "raman_active": true, "kinetic_energy": "O 91%", "motion": "stretches As–O and Al–O"}, {"frequency_cm-1": 612, "symmetry": "Bg", "relative_intensity": null, "raman_active": true, "kinetic_energy": "O 88%", "motion": "stretches As–O"}, {"frequency_cm-1": 614, "symmetry": "Bu", "relative_intensity": null, "raman_active": false, "kinetic_energy": "O 90%", "motion": "stretches Al–O and As–O"}, {"frequency_cm-1": 617, "symmetry": "Eu (⊥ c)", "relative_intensity": 0, "raman_active": false, "kinetic_energy": "O 79%, Al 20%", "motion": "stretches Al–O and As–O"}, {"frequency_cm-1": 620, "symmetry": "Ag", "relative_intensity": null, "raman_active": true, "kinetic_energy": "O 74%, Al 21%", "motion": "stretches Al–O"}, {"frequency_cm-1": 629, "symmetry": "Au (∥ c)", "relative_intensity": 0, "raman_active": false, "kinetic_energy": "O 96%", "motion": "stretches Al–O"}, {"frequency_cm-1": 639, "symmetry": "Ag", "relative_intensity": null, "raman_active": true, "kinetic_energy": "O 95%"}, {"frequency_cm-1": 650, "symmetry": "Bg", "relative_intensity": null, "raman_active": true, "kinetic_energy": "O 93%"}, {"frequency_cm-1": 662, "symmetry": "Eu (⊥ c)", "relative_intensity": 7, "raman_active": false, "kinetic_energy": "O 68%, Al 22%", "motion": "stretches Al–O and As–O"}, {"frequency_cm-1": 668, "symmetry": "Eg", "relative_intensity": null, "raman_active": true, "kinetic_energy": "O 81%", "motion": "stretches Al–O and As–O"}, {"frequency_cm-1": 681, "symmetry": "Ag", "relative_intensity": null, "raman_active": true, "kinetic_energy": "O 76%, Al 15%", "motion": "stretches As–O"}, {"frequency_cm-1": 686, "symmetry": "Au (∥ c)", "relative_intensity": 1, "raman_active": false, "kinetic_energy": "O 95%"}, {"frequency_cm-1": 687, "symmetry": "Eu (⊥ c)", "relative_intensity": 7, "raman_active": false, "kinetic_energy": "O 84%", "motion": "stretches Al–O and As–O"}, {"frequency_cm-1": 719, "symmetry": "Bu", "relative_intensity": null, "raman_active": false, "kinetic_energy": "O 77%, Al 16%", "motion": "stretches Al–O"}, {"frequency_cm-1": 722, "symmetry": "Bg", "relative_intensity": null, "raman_active": true, "kinetic_energy": "O 93%", "motion": "stretches As–O and Al–O"}, {"frequency_cm-1": 731, "symmetry": "Ag", "relative_intensity": null, "raman_active": true, "kinetic_energy": "O 93%", "motion": "stretches Al–O and As–O"}, {"frequency_cm-1": 740, "symmetry": "Bg", "relative_intensity": null, "raman_active": true, "kinetic_energy": "O 71%, Al 26%", "motion": "stretches Al–O"}, {"frequency_cm-1": 754, "symmetry": "Bu", "relative_intensity": null, "raman_active": false, "kinetic_energy": "O 94%", "motion": "stretches Al–O and As–O"}, {"frequency_cm-1": 768, "symmetry": "Au (∥ c)", "relative_intensity": 0, "raman_active": false, "kinetic_energy": "O 97%", "motion": "stretches Al–O"}, {"frequency_cm-1": 780, "symmetry": "Eg", "relative_intensity": null, "raman_active": true, "kinetic_energy": "O 90%", "motion": "stretches Al–O"}, {"frequency_cm-1": 782, "symmetry": "Ag", "relative_intensity": null, "raman_active": true, "kinetic_energy": "O 98%", "motion": "stretches Al–O and As–O"}, {"frequency_cm-1": 792, "symmetry": "Eu (⊥ c)", "relative_intensity": 8, "raman_active": false, "kinetic_energy": "O 90%", "motion": "stretches Al–O"}, {"frequency_cm-1": 803, "symmetry": "Eu (⊥ c)", "relative_intensity": 16, "raman_active": false, "kinetic_energy": "O 87%", "motion": "stretches As–O and Al–O"}, {"frequency_cm-1": 852, "symmetry": "Bg", "relative_intensity": null, "raman_active": true, "kinetic_energy": "O 86%", "motion": "stretches Al–O and As–O"}]}, "ground_state": {"method": "r²SCAN", "program": "dft", "energy_above_hull_meV_per_atom": 0, "magnetic_order": "none"}, "notes_on_the_results": {"notes": ["The Born charges, as means over directions and each element's atoms, are 2.88 for Ba, 2.97 for Al, 4.44 for As and −1.97 for O. A line's dipole needn't follow from the mean Born charges, since their principal values run from −2.74 to −1.25 for O."]}, "run_times": {"this_property": ["r²SCAN DFPT Γ-point phonons, permittivity and Born charges with their ground state (38 atoms, 3×3×3 k-mesh, further k-points of its own for the field's response): 61 s on 16 vCPUs (AMD EPYC)."]}}